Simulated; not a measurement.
{"reaction": "Sn(CH3O)3Cl + CH3OH → Sn(CH3O)4 + HCl", "what": "Protolysis in the gas: the CH3O of CH3OH takes the place of Cl on Sn, and that leaves with its H.", "about": "One reaction of two uncharged molecules in the gas. The first is a precursor for atomic layer or chemical vapour deposition, a fragment of one or the product of its earlier exchanges, and the other a co-reactant, etchant, by-product or radical that it may meet. Such reactions run where doses overlap, and are only analogues of those on a surface. The reaction was listed by rule, so the same pair may react faster in another way, and its molecules may never have been made. Each is taken as a monomer, though some, such as BH3 and many of Al's, dimerise. Formulas show which atoms are joined, and no multiple bonds.", "method": {"program": "PySCF 2.15.1, in Gaussian basis sets with density fitting. Elements beyond Kr have scalar-relativistic core potentials, and lighter ones no relativity.", "search": "The learned potential OrbMol-v2 searched each molecule's shapes, conformers and spins. It sought the path from random guesses with the bonds half made, and by drawing the free molecules together, and followed each saddle down on both sides. Isomers of one complex are taken to interconvert freely.", "structures": "The lowest few forms of each molecule and the lowest path's saddles were relaxed in ωB97X-D3(BJ), in def2-TZVP with def2-SVP on C and H. So were that path's intermediates, and the reactants' complex and the deepest one where the potential binds them by over 34 kJ/mol, in one whole spin. That functional also gave the harmonic vibrations (by finite differences), the dipoles, the Mayer bond orders and the Hirshfeld charges, whose free atoms are spherical, spin-restricted Hartree–Fock ones.", "energies": "Single points on those structures in def2-TZVPD, with no counterpoise correction. ωB97M-V is the main method, and each molecule has the spin that is lowest in it. Open shells are unrestricted, and so is a singlet saddle, pair's complex or molecule with a partly filled d shell, where ωB97X-D3(BJ) finds that lower. Those states were tested for stability only in that functional, from which the others start. The d⁰ molecules of Cr, Ru and Os were tested too, unless a doubt says otherwise, but are taken as open shells only where all four functionals prefer that by 8 kJ/mol or more, since exact exchange favours it. Other singlet molecules are restricted and untested. r²SCAN has no exact exchange, and usually puts barriers too low. Spin–orbit coupling is left out, but for the levels of free O, OH and halogen atoms, which are from separate first-order PBE0 runs in our DFT code.", "CCSD(T)": "On restricted Hartree–Fock orbitals with a frozen core, in def2-TZVPP, plus MP2's change on going to def2-QZVPP. It isn't extrapolated to a complete basis. Transition metals' outer s and p shells, and the d shells of Ga to Br and In to I, are correlated in these valence bases with no counterpoise correction, which overbinds their saddles and complexes (by up to 26 kJ/mol, or 39%, in a few tests in MP2).", "thermal_terms": "Ideal gases at 1 bar, of rigid rotors with unscaled harmonic vibrations, each in one conformer. The entropy of modes under about 100 cm⁻¹ is damped by Grimme's formula. All the methods share these terms.", "rates": "Transition-state theory from the free reactants over each saddle, with Eckart's tunnelling. That is in series with their meeting, as hard spheres 5 Å across, and with the products' parting, by detailed balance with such a meeting (or for a single product, with its falling apart at kT/h). They're forward rates, in the limit of high pressure, with any complex in a steady state. An error of 10 kJ/mol changes one eightfold at 300 °C. The shared entropies' error can be tenfold too, and isn't in the spread."}, "known_errors": ["Against measurements on small molecules, ωB97M-V missed three of our five marks. Its reaction enthalpies are off by 7 kJ/mol on average (8%) in 27 cases with no transition metal, which passed, and by 20 (24%) in 14 with one, which missed. Its 16 rates of abstraction are off threefold on average, which passed. Its 12 other rates are off twentyfold, and their changes between like cases by 106%, which missed. The worst are its only two of transition metals: Ti(NMe2)4 with NH3 is ten million times too slow, for no known reason, and Fe(CO)4 with H2, which changes spin, 20,000 times too fast. Its 20 activation energies are off by 7 kJ/mol (42%), which missed. In that order CCSD(T), which lacks that Ti case, is off by 6%, 16%, elevenfold, eightfold and 21%. Four more cases have no calculated rate. Nearly all the rates are of silanes and germanes, and none is of Mo, W, Ru, Rh or Ir, nor of an exchange between centres, a silylation, an addition to an oxo or a transfer of O.", "In 47 random cases with a rate, most of them small, a separate search from other random starts gave one over ten times higher in 1 (2%), by 300,000 times, and over ten times lower in 2.", "DFT refines only the potential's lowest saddle for a stage, unless that fails. "], "molecules": {"Sn(CH3O)3Cl": {"spin": "singlet", "reacting_bonds": ["Sn–Cl 2.31 Å, order 0.97"], "charges_e": ["Sn +0.75"], "dipole_D": 0.56, "symmetry_number": 3}, "CH3OH": {"spin": "singlet", "reacting_bonds": ["H–O 0.96 Å, order 0.98"], "dipole_D": 1.78, "symmetry_number": 1}, "Sn(CH3O)4": {"spin": "singlet", "reacting_bonds": ["Sn–O 1.94 Å, order 0.92"], "charges_e": ["Sn +0.80"], "dipole_D": 0.01, "symmetry_number": 2}, "HCl": {"spin": "singlet", "reacting_bonds": ["H–Cl 1.28 Å, order 0.99"], "dipole_D": 1.26, "symmetry_number": 1}}, "reaction_enthalpy_at_298_K_kJ_mol": {"ωB97M-V": 64.5, "PW6B95-D3(BJ)": 68.1, "PBE0-D3(BJ)": 70.1, "r²SCAN-D4": 65.3, "CCSD(T)": 58.8, "range": "11.3 kJ/mol, 17% of their mean size", "signs": "agree"}, "of_which_zero_point_kJ_mol": -11.6, "reaction_entropy_at_298_K_J_mol_K": -13.7, "ωB97M-V_reaction_free_energy_at_1_bar_kJ_mol": {"100 °C": 70.3, "200 °C": 72.6, "300 °C": 74.9, "400 °C": 77.3}, "paths": [{"whole_spin": "singlet", "tries": 200, "path": "The lowest found. A lower one may exist.", "stages": [{"saddle_between": "the reactants' complex and the products' complex, by descents on the potential, whose saddle is like this one", "imaginary_mode_cm-1": "226i", "enthalpy_over_the_free_reactants_at_298_K_kJ_mol": {"ωB97M-V": 38.1, "PW6B95-D3(BJ)": 41.9, "PBE0-D3(BJ)": 35.9, "r²SCAN-D4": 25.5, "range": "16.4 kJ/mol, 46% of their mean size", "signs": "agree"}, "of_which_zero_point_kJ_mol": -7.2, "entropy_at_298_K_J_mol_K": -163.8, "parting": ["Sn–Cl 3.11 Å, order 0.25", "H–O 1.35 Å, order 0.26"], "forming": ["Sn–O 2.00 Å, order 0.69", "H–Cl 1.43 Å, order 0.69"], "charge_on_the_first_reactants_atoms_e": -0.04, "structure_Å": "Sn 0.00 0.00 0.00; C 2.28 1.21 -1.38; H 3.00 0.62 -0.79; H 2.15 2.20 -0.90; H 2.70 1.36 -2.39; O 1.03 0.54 -1.53; C -2.48 1.21 -1.05; H -2.71 2.06 -0.40; H -3.41 0.83 -1.49; H -1.82 1.55 -1.86; O -1.90 0.14 -0.30; C -0.37 -2.86 -0.40; H 0.04 -2.86 -1.43; H -0.19 -3.85 0.05; H -1.47 -2.71 -0.47; O 0.25 -1.88 0.42; Cl -0.12 3.03 0.69; C 0.56 0.03 2.95; H 0.69 -1.05 2.84; H 1.28 0.42 3.68; H -0.47 0.24 3.31; O 0.80 0.69 1.70; H 0.42 1.97 1.48"}], "lowest_complexes_found": [{"what": "the reactants' complex", "enthalpy_over_the_free_reactants_at_298_K_kJ_mol": {"ωB97M-V": -51.1, "PW6B95-D3(BJ)": -44.8, "PBE0-D3(BJ)": -43.0, "r²SCAN-D4": -51.6, "range": "8.6 kJ/mol, 18% of their mean size", "signs": "agree"}, "entropy_at_298_K_J_mol_K": -161.2, "parting": ["Sn–Cl 2.32 Å, order 0.94", "H–O 0.97 Å, order 0.95"], "forming": ["Sn–O 2.32 Å, order 0.33", "H–Cl 2.98 Å, order 0.00"], "charge_on_the_first_reactants_atoms_e": -0.21}]}], "rates": {"°C": [100, 200, 300, 400], "log10_rate_constant_cm3_per_molecule_and_s": {"ωB97M-V": [-20.4, -19.2, -18.4, -17.7], "PW6B95-D3(BJ)": [-21.0, -19.6, -18.7, -18.0], "PBE0-D3(BJ)": [-20.4, -19.0, -18.2, -17.6], "r²SCAN-D4": [-19.4, -18.0, -17.2, -16.8], "range": [1.6, 1.6, 1.5, 1.2]}, "ωB97M-V_log10_chance_per_collision": [-11.0, -9.8, -9.1, -8.5], "ωB97M-V_limited_at_300_°C_by": "a saddle", "ωB97M-V_tunnelling_factor_at_the_highest_saddle": [1.0, 1.0, 1.0, 1.0]}, "run_times": ["search over shapes, conformers and spins, with the learned potential OrbMol-v2, 4 runs (2 to 21 atoms): 10 to 67 s each on 4 vCPUs (AMD EPYC).", "ωB97X-D3(BJ) relaxations and vibrations, and single points in four functionals, in PySCF, 2 runs (17 to 21 atoms): 1,138 to 2,714 s each on 8 vCPUs (AMD EPYC).", "ωB97X-D3(BJ) relaxations and vibrations, and single points in four functionals, in PySCF, 2 runs (2 to 6 atoms): 8 to 31 s each on 4 vCPUs (AMD EPYC).", "search for a reaction's path, with the learned potential OrbMol-v2, 2 runs (23 atoms): 716 to 808 s each on 16 vCPUs (AMD EPYC).", "ωB97X-D3(BJ) saddle search and vibrations, and single points in four functionals, in PySCF (23 atoms): 3,249 s on 16 vCPUs (Intel Xeon).", "ωB97X-D3(BJ) relaxation of a complex, its vibrations, and single points in four functionals, in PySCF (23 atoms): 1,585 s on 16 vCPUs (AMD EPYC).", "CCSD(T) in a triple-zeta basis, and MP2 in that and a quadruple-zeta one, in PySCF, 2 runs (17 to 21 atoms): 4,619 to 11,387 s each on 32 vCPUs (AMD EPYC).", "CCSD(T) in a triple-zeta basis, and MP2 in that and a quadruple-zeta one, in PySCF, 2 runs (2 to 6 atoms): 4 to 21 s each on 4 vCPUs (AMD EPYC)."]}